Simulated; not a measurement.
{"property": "energy of slip along a plane", "host": "Pt", "host_structure": "fcc", "slip": "slip by 1/2[1 1 0] on (0 0 1)", "series": ["The slip by 1/2[1 1 0] on (0 0 1) in fcc crystals", "Slip in fcc Pt"], "definition": "It's the generalised stacking-fault energy: the excess over the perfect crystal, for each unit of area, as the crystal above a plane slips on that below. Its highest value is the unstable fault energy, and isn't a dislocation's Peierls barrier. On the straight path the atoms and the cell relax only along the normal. Its second half mirrors its first. No atom relaxes along the vector, and the plane keeps its smallest cell, so a lower route may exist.", "method": "r²SCAN, with plane waves and PAW, in a leaning periodic cell of 11 atoms with no vacuum, and one slip plane in its 22 Å. The learned potential PET-MAD mapped 121 shifts, up to 1.0 Å to either side of the straight path. It found no route over 4% lower, and r²SCAN's top fell by under 2% when it was shaken and freed sideways. The plane waves faded out smoothly about a cutoff of 570 eV, with Gaussian smearing of 0.2 eV, and energies are taken to zero width. It was relaxed on 16×16×2 (generalised) k-points, and its energy is on 31×31×4 (generalised). The DFT code's search for lower electronic states ran on each final structure, and included magnetic ones. PBEsol, RPBE and LDA repeated the highest points as single points on r²SCAN's structures, at 330, 330 and 330 eV. The structures were scaled by 0.994 for PBEsol, 1.013 for RPBE and 0.988 for LDA, which brings the pure host to that functional's own volume. There is no spin–orbit coupling, and no vibration or temperature. Neighbours are listed out to 3.40 Å, or to 1.22 times the nearest one's distance if that is more.", "known_errors": "The energy of slip hasn't been checked against measurements. Cells half as long again moved six curves' tops by 0.3% on average. A search on a wider grid, with about four times the points, found no lower unbroken path for any of 20 curves drawn at random.", "geometry_r2SCAN": {"vector_in_the_printed_cells_ang": [0.0, 2.787, 0.0], "its_length_ang": 2.787, "gap_between_the_atomic_planes_ang": 1.971}, "straight_path": {"highest_energy_mJ_per_m2": {"r2SCAN": 471, "PBEsol": 632, "RPBE": 474, "LDA": 639}, "agreement": "The methods agree on the sign. They span 168, or 30% of their mean size.", "its_share_of_the_vector": 0.4, "steepest_slope_r2SCAN_GPa": 8.32, "curve_r2SCAN": {"share_of_the_vector": [0.1, 0.2, 0.3, 0.4, 0.5], "energy_mJ_per_m2": [135, 344, 449, 471, 470], "restoring_stress_GPa": [8.32, 6.21, 2.07, 0.05, 0.0], "expansion_along_the_normal_ang": [0.05, 0.16, 0.24, 0.29, 0.31], "shortest_distance_across_the_plane_ang": ["Pt–Pt 2.70", "Pt–Pt 2.67", "Pt–Pt 2.66", "Pt–Pt 2.65", "Pt–Pt 2.65"]}, "at_the_highest_point_r2SCAN": {"on_the_coarser_mesh_mJ_per_m2": 477, "nearest_inequivalent_atoms": [{"element": "Pt", "height_ang": -5.07, "neighbours_ang": "12 Pt at 2.787", "bader_charge_e": 0.0}, {"element": "Pt", "height_ang": -3.11, "neighbours_ang": "8 Pt at 2.787, 4 Pt at 2.797", "bader_charge_e": 0.0}, {"element": "Pt", "height_ang": -1.12, "neighbours_ang": "2 Pt at 2.654, 4 Pt at 2.787, 4 Pt at 2.797", "bader_charge_e": 0.0}], "cell_ang": [[2.787, 0.0, 0.0], [0.0, 2.787, 0.0], [-1.394, -0.279, 21.973]], "atoms_ang": ["Pt 1.394 1.394 0.874", "Pt 0.000 0.000 2.844", "Pt 1.394 1.394 4.814", "Pt 0.000 0.000 6.783", "Pt 1.394 1.394 8.768", "Pt 0.000 1.115 11.010", "Pt 1.394 2.508 12.995", "Pt 0.000 1.115 14.964", "Pt 1.394 2.508 16.934", "Pt 0.000 1.115 18.904", "Pt 1.394 2.508 20.875"]}}, "perfect_crystal_r2SCAN": {"space_group": "Fm-3m (225)", "unstrained_cell_to_which_the_indices_refer": {"a_ang": 3.942, "b_ang": 3.942, "c_ang": 3.942, "alpha": 90.0, "beta": 90.0, "gamma": 90.0}, "bulk_modulus_at_fixed_shape_and_sites_GPa": 271, "atoms": [{"element": "Pt", "neighbours_ang": "12 Pt at 2.787", "bader_charge_e": 0.0}]}, "run_times": ["r²SCAN relaxation of the perfect crystal, in the DFT code (1 atoms): 16 s on 8 vCPUs (AMD EPYC).", "a search of paths of slip on the learned potential PET-MAD (7 atoms): 16 s on 16 vCPUs (AMD EPYC).", "r²SCAN single points of the perfect crystal, in the DFT code (11 atoms): 2,295 s on 8 vCPUs (Intel Xeon).", "r²SCAN relaxations and single points along a slip, in the DFT code, in which at least one calculation stopped for want of memory, 2 runs (11 atoms): 1,017 to 8,105 s each on 16 vCPUs (Intel Xeon).", "PBEsol search for the perfect crystal's volume, in the DFT code (1 atoms): 5 s on 8 vCPUs (AMD EPYC).", "PBEsol single points on r²SCAN's structures, in the DFT code (11 atoms): 340 s on 16 vCPUs (Intel Xeon).", "RPBE search for the perfect crystal's volume, in the DFT code (1 atoms): 5 s on 8 vCPUs (AMD EPYC).", "RPBE single points on r²SCAN's structures, in the DFT code (11 atoms): 171 s on 16 vCPUs (AMD EPYC).", "LDA search for the perfect crystal's volume, in the DFT code (1 atoms): 4 s on 8 vCPUs (AMD EPYC).", "LDA single points on r²SCAN's structures, in the DFT code (11 atoms): 236 s on 16 vCPUs (Intel Xeon)."]}